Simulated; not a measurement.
{"property": "local vibrational modes of a defect", "host": "β-Si₃N₄", "formula": "Si3N4", "defect": "an interstitial C", "symbol": "C_i", "charge": "0", "space_group_of_the_host": "P6_3/m", "series": ["Local modes of an interstitial atom in β-Si₃N₄", "Local modes of C_i in β-Si₃N₄, by charge", "Local modes of C_i(0) across hosts"], "method": "Every value is calculated by DFT, and not measured, in the plane-wave PAW program VASP 6.6.1, and is in the meta-GGA r²SCAN unless it's under another method's name. The cell has 84 sites, on the lattice of r²SCAN in our DFT code, with one mean-value k-point, a cutoff of 500 eV and the PAW files C_GW_new, N_GW_new and Si. Each run began with a rough one in PBEsol. The form and spin that it starts from were the lowest at this charge in HSE06, in a search of many sites, shapes and spins in our DFT code, in which this charge is stable for some Fermi levels. That leaves out states whose carrier spreads into the host's bands. Such a search misses a lower form in about 4% of cases. r²SCAN relaxed that start, and moved the light atom (C#1) by ±0.02 Å along three axes. The other force constants began as the perfect supercell's in r²SCAN, with guessed springs for new bonds. Those that a local mode needs were then calculated, by further moves along it, until at least 95% of it lay along calculated moves. That analysis is by our own code. To compare methods, the screened hybrid HSE06 and the GGAs PBEsol and RPBE were each set to relax the defect in that cell, and to move one light atom there along its stiffest axis. All keep that one lattice. Each method's own would change its values. There is no dispersion term, spin–orbit coupling, temperature or zero-point expansion of the lattice.", "lab_check": "For modes of heavier atoms, r²SCAN passed a check against 45 measured lines in semiconductors, with none in an oxide. It found no mode for one. Its harmonic values of the rest were 2.0% off on average and 9% at worst, and its changes between defects in one host were 8% off, with the right sign in 269 of the 270 that were over 3%. HSE06 was about 2% off, and PBEsol and RPBE 3 to 4% too low. Over both H and heavier atoms, 45 isotope shifts were 4.6% off. Most of the measured lines were read in abstracts, reviews and tables, and no mode in a gap of the host's bands was among them.", "known_error": "In 95 defects in oxides, nitrides and other crystals with wide gaps, a cell of about twice this size changed local modes by 0.5% on average and 2.6% at most, but for one that relaxed otherwise. A 2×2×2 k-mesh changed those of about 120 defects by 0.2% on average and 3% at most. Harder PAW files at 950 eV changed 115 defects' modes by 0.5% on average and 7% at most. Moving every atom changed three defects' by at most 0.2%. A mode near a band's edge can count as local in one cell and not in another, and one can be missed if it's weakly localised, above all in a gap, or if it lies mostly on a displaced neighbour. Under 1,000 cm⁻¹ HSE06's values, which come from its forces, are now and then rough. ", "definitions": "A local mode here lies outside the perfect crystal's phonon bands (over 1% above their top, or in a gap and 2.5% clear of them), and has at least 30% of its kinetic energy on the light atoms and their neighbours. The defect's other atoms may have modes of their own, which are given apart, and only where they were calculated and lie over 2% above the bands. The point group is that of the atoms within about 3 Å of the defect, to 0.05 Å. Modes that it makes degenerate are given as one, at their mean, since the cell's shape and its k-points can split them, and can lower the point group too. Wavenumbers are harmonic unless they're called anharmonic, and are for each element's commonest isotope. Whether a mode shows in infrared absorption or Raman scattering isn't calculated. A light atom's force constants and own wavenumbers are with every other atom held, along its three principal axes, and aren't lines of a spectrum. Its quartiles are those of the wavenumbers among which its kinetic energy along that axis is shared once all atoms move. Inside the host's bands these are rough, since they rest mostly on the perfect crystal's force constants, and are no sharp lines. A small v is a vacancy.", "notes": ["The added C has taken a site of N, and the atom between the sites is the N that it ousted."], "structure_in_r²SCAN": {"shape": "One C lies 0.31 Å from a 3-fold site of N, with 1 N at 1.40 Å and 3 Si at 1.86 Å. One N lies between the sites, with 1 C at 1.40 Å, 4 Si at 2.35 to 2.63 Å and 6 N at 2.64 to 2.90 Å. Those two atoms are 1.40 Å apart.", "point_group": "Cs", "atoms_Å": {"C#1": "0.000 0.000 0.000", "N#2": "1.402 -0.082 -0.004", "Si#3": "-0.319 1.021 1.522", "Si#4": "-0.323 1.019 -1.522", "Si#5": "-0.136 -1.855 -0.001"}, "largest_force_left_eV/Å": 0.009}, "electrons_in_r²SCAN": {"net_spin_μB": 2, "moments_in_the_atoms'_spheres_μB": {"N#2": 1.15}, "least_gap_within_one_spin_at_the_k_point_eV": 2.7, "energies_of_other_net_spins_above_it_unrelaxed_eV": {"0 μB, with every electron paired (opposed spins weren't tried, and may lie lower)": 1.34, "4 μB": 5.5}}, "top_of_the_host's_phonon_bands_in_r²SCAN": "1121 cm⁻¹, from the force constants of a perfect cell of 168 sites. Those lack the long-range field of the longest longitudinal optical waves, which may lie higher, or in a gap. Without that field a gap among the optical bands can also close, and a mode in it then isn't listed.", "local_modes": "In r²SCAN none was found about C#1, whose motion is shared among the host's own modes, or only weakly localised.", "light_atoms_in_r²SCAN": [{"atom": "C#1", "neighbours_Å": {"N#2": 1.405, "Si#4": 1.859, "Si#5": 1.86, "Si#3": 1.86}, "principal_axes": [{"axis": "-0.45 0.89 -0.01", "force_constant_eV/Å²": 32.4, "own_wavenumber_cm⁻¹": 857, "quartiles_cm⁻¹": [860, 880, 1020]}, {"axis": "0.35 0.18 0.92", "force_constant_eV/Å²": 27.4, "own_wavenumber_cm⁻¹": 788, "quartiles_cm⁻¹": [840, 840, 840]}, {"axis": "0.82 0.41 -0.40", "force_constant_eV/Å²": 27.4, "own_wavenumber_cm⁻¹": 788, "quartiles_cm⁻¹": [310, 860, 1010]}]}], "own_wavenumber_of_C#1_along_its_stiffest_axis": {"by_method_cm⁻¹": {"r²SCAN": 857, "HSE06": 865, "PBEsol": 837, "RPBE": 845}, "methods'_range_as_%_of_their_mean": 3.3}, "bonds_by_method_Å": {"C#1–N#2": {"r²SCAN": 1.405, "HSE06": 1.395, "PBEsol": 1.393, "RPBE": 1.407}}, "host_crystal": {"primitive_cell_Å": ["0.0000 0.0000 -2.9061", "3.8027 -6.5865 0.0000", "-7.6055 0.0000 0.0000"], "supercell_matrices": {"84 sites": [[2, 1, 0], [2, -1, -1], [-2, 0, -1]]}}, "run_times": ["r²SCAN relaxation, force constants and local modes, in VASP, in the small cell (85 atoms): 2,149 s on 16 vCPUs (AMD EPYC).", "HSE06 relaxation and displacements, in VASP, in the small cell (85 atoms): 1,077 s on 32 vCPUs (Intel Xeon).", "PBEsol relaxation and displacements, in VASP, in the small cell (85 atoms): 371 s on 16 vCPUs (Intel Xeon).", "RPBE relaxation and displacements, in VASP, in the small cell (85 atoms): 197 s on 16 vCPUs (Intel Xeon).", "r²SCAN single point at another spin, in VASP, in the small cell, 2 runs (85 atoms): 87 to 159 s each on 16 vCPUs (AMD EPYC)."]}